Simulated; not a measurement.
{"reaction": "RhCl(PF3)2 + SiH2Cl2 → Rh(SiHCl2)(PF3)2 + HCl", "what": "Silylation in the gas: the SiHCl2 of SiH2Cl2 takes the place of Cl on Rh, and that leaves with its H.", "about": "One reaction of two uncharged molecules in the gas. The first is a precursor for atomic layer or chemical vapour deposition, a fragment of one or the product of its earlier exchanges, and the other a co-reactant, etchant, by-product or radical that it may meet. Such reactions run where doses overlap, and are only analogues of those on a surface. The reaction was listed by rule, so the same pair may react faster in another way, and its molecules may never have been made. Each is taken as a monomer, though some, such as BH3 and many of Al's, dimerise. Formulas show which atoms are joined, and no multiple bonds.", "method": {"program": "PySCF 2.15.1, in Gaussian basis sets with density fitting. Elements beyond Kr have scalar-relativistic core potentials, and lighter ones no relativity.", "search": "The learned potential OrbMol-v2 searched each molecule's shapes, conformers and spins. It sought the path from random guesses with the bonds half made, and by drawing the free molecules together, and followed each saddle down on both sides. Isomers of one complex are taken to interconvert freely.", "structures": "The lowest few forms of each molecule and the lowest path's saddles were relaxed in ωB97X-D3(BJ), in def2-TZVP with def2-SVP on C and H. So were that path's intermediates, and the reactants' complex and the deepest one where the potential binds them by over 34 kJ/mol, in one whole spin. That functional also gave the harmonic vibrations (by finite differences), the dipoles, the Mayer bond orders and the Hirshfeld charges, whose free atoms are spherical, spin-restricted Hartree–Fock ones.", "energies": "Single points on those structures in def2-TZVPD, with no counterpoise correction. ωB97M-V is the main method, and each molecule has the spin that is lowest in it. Open shells are unrestricted, and so is a singlet saddle, pair's complex or molecule with a partly filled d shell, where ωB97X-D3(BJ) finds that lower. Those states were tested for stability only in that functional, from which the others start. The d⁰ molecules of Cr, Ru and Os were tested too, unless a doubt says otherwise, but are taken as open shells only where all four functionals prefer that by 8 kJ/mol or more, since exact exchange favours it. Other singlet molecules are restricted and untested. r²SCAN has no exact exchange, and usually puts barriers too low. Spin–orbit coupling is left out, but for the levels of free O, OH and halogen atoms, which are from separate first-order PBE0 runs in our DFT code.", "thermal_terms": "Ideal gases at 1 bar, of rigid rotors with unscaled harmonic vibrations, each in one conformer. The entropy of modes under about 100 cm⁻¹ is damped by Grimme's formula. All the methods share these terms.", "rates": "Transition-state theory from the free reactants over each saddle, with Eckart's tunnelling. That is in series with their meeting, as hard spheres 5 Å across, and with the products' parting, by detailed balance with such a meeting (or for a single product, with its falling apart at kT/h). They're forward rates, in the limit of high pressure, with any complex in a steady state. An error of 10 kJ/mol changes one eightfold at 300 °C. The shared entropies' error can be tenfold too, and isn't in the spread."}, "known_errors": ["Against measurements on small molecules, ωB97M-V missed three of our five marks. Its reaction enthalpies are off by 7 kJ/mol on average (8%) in 27 cases with no transition metal, which passed, and by 20 (24%) in 14 with one, which missed. Its 16 rates of abstraction are off threefold on average, which passed. Its 12 other rates are off twentyfold, and their changes between like cases by 106%, which missed. The worst are its only two of transition metals: Ti(NMe2)4 with NH3 is ten million times too slow, for no known reason, and Fe(CO)4 with H2, which changes spin, 20,000 times too fast. Its 20 activation energies are off by 7 kJ/mol (42%), which missed. In that order CCSD(T), which lacks that Ti case, is off by 6%, 16%, elevenfold, eightfold and 21%. Four more cases have no calculated rate. Nearly all the rates are of silanes and germanes, and none is of Mo, W, Ru, Rh or Ir, nor of an exchange between centres, a silylation, an addition to an oxo or a transfer of O.", "In 47 random cases with a rate, most of them small, a separate search from other random starts gave one over ten times higher in 1 (2%), by 300,000 times, and over ten times lower in 2.", "DFT refines only the potential's lowest saddle for a stage, unless that fails. "], "molecules": {"RhCl(PF3)2": {"spin": "singlet", "reacting_bonds": ["Rh–Cl 2.26 Å, order 0.86"], "charges_e": ["Rh +0.13"], "dipole_D": 2.99, "symmetry_number": 1}, "SiH2Cl2": {"spin": "singlet", "reacting_bonds": ["H–Si 1.47 Å, order 0.94"], "dipole_D": 1.23, "symmetry_number": 2}, "Rh(SiHCl2)(PF3)2": {"search": "This form is from a further search, which drew its ligands' loose donor atoms to the metal. It's 20 kJ/mol under the first search's in ωB97M-V, from which the path was sought.", "spin": "singlet", "reacting_bonds": ["Rh–Si 2.26 Å, order 0.88"], "charges_e": ["Rh -0.04"], "dipole_D": 1.03, "symmetry_number": 1}, "HCl": {"spin": "singlet", "reacting_bonds": ["H–Cl 1.28 Å, order 0.99"], "dipole_D": 1.26, "symmetry_number": 1}}, "reaction_enthalpy_at_298_K_kJ_mol": {"ωB97M-V": 1.0, "PW6B95-D3(BJ)": -0.7, "PBE0-D3(BJ)": -1.2, "r²SCAN-D4": 10.6, "range": "11.8 kJ/mol, of values near zero", "signs": "too near zero to tell"}, "of_which_zero_point_kJ_mol": -7.1, "reaction_entropy_at_298_K_J_mol_K": -19.6, "ωB97M-V_reaction_free_energy_at_1_bar_kJ_mol": {"100 °C": 8.8, "200 °C": 11.4, "300 °C": 13.9, "400 °C": 16.3}, "paths": [{"whole_spin": "singlet", "tries": 152, "path": "The lowest found. A lower one may exist.", "stages": [{"saddle_between": "the reactants' complex and an intermediate that of the reacting bonds has only the old Rh–Cl and the new Rh–Si, by descents in DFT", "imaginary_mode_cm-1": "16i", "enthalpy_over_the_free_reactants_at_298_K_kJ_mol": {"ωB97M-V": -87.0, "PW6B95-D3(BJ)": -82.5, "PBE0-D3(BJ)": -90.8, "r²SCAN-D4": -93.2, "range": "10.7 kJ/mol, 12% of their mean size", "signs": "agree"}, "of_which_zero_point_kJ_mol": 2.1, "entropy_at_298_K_J_mol_K": -192.7, "parting": ["Rh–Cl 2.31 Å, order 0.85", "H–Si 2.24 Å, order 0.14"], "forming": ["Rh–Si 2.27 Å, order 0.96", "H–Cl 2.81 Å, order 0.00"], "other_bonds_between_the_two": ["Rh–H 1.58 Å, order 0.78"], "charge_on_the_first_reactants_atoms_e": 0.11, "structure_Å": "Rh 0.00 0.00 0.00; Cl -0.05 -2.22 -0.63; F -2.90 -0.49 -1.59; P -1.57 0.30 -1.65; F -1.09 -0.08 -3.08; F -2.13 1.72 -1.95; F -1.01 2.49 1.61; P 0.16 2.04 0.69; F 0.12 3.21 -0.33; F 1.35 2.50 1.57; Cl 3.38 -1.44 -0.42; Si 1.98 -0.13 -1.10; H 1.70 -0.44 -2.52; H 1.19 -0.29 0.99; Cl 2.89 1.72 -1.11"}, {"imaginary_mode_cm-1": "643i", "enthalpy_over_the_free_reactants_at_298_K_kJ_mol": {"ωB97M-V": -5.6, "PW6B95-D3(BJ)": -8.4, "PBE0-D3(BJ)": -20.3, "r²SCAN-D4": -22.6, "range": "17.0 kJ/mol, 120% of their mean size", "signs": "agree"}, "of_which_zero_point_kJ_mol": -5.1, "entropy_at_298_K_J_mol_K": -172.7, "parting": ["Rh–Cl 2.45 Å, order 0.57", "H–Si 3.48 Å, order 0.00"], "forming": ["Rh–Si 2.30 Å, order 0.97", "H–Cl 1.61 Å, order 0.43"], "other_bonds_between_the_two": ["Rh–H 1.62 Å, order 0.56"], "charge_on_the_first_reactants_atoms_e": 0.13, "structure_Å": "Rh 0.00 0.00 0.00; Cl -1.99 1.42 0.10; F 1.55 2.71 0.87; P 1.05 1.37 1.45; F 0.18 1.91 2.62; F 2.29 0.93 2.27; F -0.12 -0.91 -3.10; P -0.71 -1.21 -1.70; F -2.21 -1.16 -2.06; F -0.52 -2.75 -1.66; Cl 2.55 -2.18 1.05; Si 2.06 -0.91 -0.50; H 2.19 -1.73 -1.72; H -0.62 1.30 -0.74; Cl 3.56 0.49 -0.69"}], "lowest_complexes_found": [{"what": "an intermediate that of the reacting bonds has only the old Rh–Cl and the new Rh–Si", "enthalpy_over_the_free_reactants_at_298_K_kJ_mol": {"ωB97M-V": -99.7, "PW6B95-D3(BJ)": -92.8, "PBE0-D3(BJ)": -102.6, "r²SCAN-D4": -104.4, "range": "11.6 kJ/mol, 12% of their mean size", "signs": "agree"}, "entropy_at_298_K_J_mol_K": -167.0, "parting": ["Rh–Cl 2.33 Å, order 0.81", "H–Si 2.06 Å, order 0.21"], "forming": ["Rh–Si 2.25 Å, order 1.00", "H–Cl 3.83 Å, order 0.04"], "other_bonds_between_the_two": ["Rh–H 1.57 Å, order 0.73"], "charge_on_the_first_reactants_atoms_e": 0.12}, {"what": "the reactants' complex", "enthalpy_over_the_free_reactants_at_298_K_kJ_mol": {"ωB97M-V": -82.9, "PW6B95-D3(BJ)": -81.2, "PBE0-D3(BJ)": -88.9, "r²SCAN-D4": -88.8, "range": "7.7 kJ/mol, 9% of their mean size", "signs": "agree"}, "entropy_at_298_K_J_mol_K": -174.6, "parting": ["Rh–Cl 2.31 Å, order 0.81", "H–Si 1.82 Å, order 0.35"], "forming": ["Rh–Si 2.31 Å, order 0.83", "H–Cl 2.84 Å, order 0.00"], "other_bonds_between_the_two": ["Rh–H 1.63 Å, order 0.59"], "charge_on_the_first_reactants_atoms_e": 0.09}]}], "rates": {"°C": [100, 200, 300, 400], "log10_rate_constant_cm3_per_molecule_and_s": {"ωB97M-V": [-14.7, -14.8, -14.8, -14.8], "PW6B95-D3(BJ)": [-14.4, -14.5, -14.6, -14.6], "PBE0-D3(BJ)": [-12.7, -13.2, -13.5, -13.7], "r²SCAN-D4": [-12.5, -13.0, -13.3, -13.5], "range": [2.2, 1.8, 1.5, 1.3]}, "ωB97M-V_log10_chance_per_collision": [-5.2, -5.3, -5.3, -5.3], "ωB97M-V_limited_at_300_°C_by": "a saddle", "ωB97M-V_tunnelling_factor_at_the_highest_saddle": [1.0, 1.0, 1.0, 1.0]}, "doubts": ["Some of these results are doubtful; see the notes after them."], "notes_on_the_results": {"doubts": ["Its highest saddle lies below the free reactants in electronic energy, where transition-state theory overstates the rate. No barrier was sought on the way into the complex before it.", "In the product an atom bridges the metal and a Si (Si–Cl 2.15 Å, order 0.89), which its formula doesn't show."]}, "run_times": ["search over shapes, conformers and spins, with the learned potential OrbMol-v2, 4 runs (2 to 13 atoms): 10 to 46 s each on 4 vCPUs (AMD EPYC, Intel Xeon).", "ωB97X-D3(BJ) relaxations and vibrations, and single points in four functionals, in PySCF, 4 runs (10 to 13 atoms): 1,721 to 3,122 s each on 16 vCPUs (AMD EPYC).", "ωB97X-D3(BJ) relaxations and vibrations, and single points in four functionals, in PySCF, 2 runs (2 to 5 atoms): 8 to 66 s each on 4 vCPUs (AMD EPYC).", "search for a reaction's path, with the learned potential OrbMol-v2, 2 runs (15 atoms): 339 to 397 s each on 16 vCPUs (AMD EPYC, Intel Xeon).", "ωB97X-D3(BJ) saddle search and vibrations, and single points in four functionals, in PySCF, 2 runs (15 atoms): 1,349 to 11,099 s each on 32 vCPUs (AMD EPYC).", "ωB97X-D3(BJ) relaxation of a complex, its vibrations, and single points in four functionals, in PySCF, 2 runs (15 atoms): 2,751 to 2,976 s each on 32 vCPUs (AMD EPYC).", "search for forms with a further donor on the metal, with the learned potential OrbMol-v2 (13 atoms): 25 s on 8 vCPUs (Intel Xeon).", "search for forms with the ligands in other places, with the learned potential OrbMol-v2 (13 atoms): 32 s on 4 vCPUs (Intel Xeon)."]}